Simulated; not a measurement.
{"series": "Pd clusters on bare GaAs(110)", "what_changes": "the number of atoms", "about": "These values are gathered from the members' own records, and the series may have further members that aren't given here. A pair of members is compared in the methods that have both. The methods disagree on it if two put it in opposite orders, each by more than any stated margin, and it's otherwise too close to tell if one is within that margin. Signs are counted likewise. A percentage is null where the mean size is within the margin. Agreement between methods doesn't show that they're right.", "quantities": [{"quantity": "heaped less flat, for the whole cluster (positive if flat is lower), in eV", "methods_and_checks": ["Slab DFT in our DFT code, on the lowest flat and heaped clusters that a search with learned potentials and DFT found. Each semilocal method relaxed those, and any hybrid's or VASP's values are single points. A positive binding is a gain. One that breaks or much stretches a bond of the slab counts as reacted, and is used only where no other was found, or where most clusters react. A cluster is heaped if an atom sits on top of others, or stands over 1.2 Å above one and clearly further from the slab, so an upright one counts. Any other is called flat, and can be tilted, puckered or even three-dimensional. Either may be a saddle. This method missed our own marks against measurements. In r²SCAN+rVV10, dimers' binding on metals had a median error of 47% (0.09 eV; always guessing the measured median gives 34%), too strong in 6 of 14, with the right sign in 10 of 11 changes over 0.1 eV. Lone atoms' binding, nearly all on metals, had a median error of 26% (0.53 eV; always guessing the measured median gives 15%), too strong in 21 of 26, with the right sign in 48 of 62 changes over 0.1 eV. Whether the flat cluster of six is the lower gave the observed wetting in 50 of 59 pairs, and wrongly said 'wets' in 9 and 'does not wet' in 0, while guessing that metals alone are wetted gets 50. No nitride, silica or passivated face was among these. The search can miss a form's lowest cluster, and the slab, its mesh or a sheet's cell can be too small. A search of twice the effort from another seed, on 25 random pairs whose surface mostly stays intact, ended over 0.1 eV lower for 8 of 129 structures and as much higher for 1 (by at most 1.2 eV, or 11% of that one's binding against free atoms). It found 6 forms that the first hadn't, and missed 3. With a denser mesh (and a metal one layer thicker) or a wider sheet, the binding per atom of 12 clusters of four against free atoms moved by at most 0.09 eV (2%). Heaped less flat moved by at most 0.11 eV (10% of its mean size), but for one case whose new search missed the lowest heap, by 2.0 eV."], "members": [{"member": "2 atoms", "note": "Its own record lists doubts.", "r²SCAN+rVV10": 0.69, "PBEsol": 0.92, "rev-vdW-DF2": 0.61, "HSE06+D3(BJ)": 0.65}, {"member": "6 atoms", "note": "Its flat form's atoms differ in height by 1.0 Å, so that form isn't a level layer. A reacted structure lies 0.7 eV lower in r²SCAN+rVV10. Its own record lists doubts.", "r²SCAN+rVV10": -0.77, "rev-vdW-DF2": -0.54, "HSE06+D3(BJ)": -1.06}], "agreement": {"margin": 0.05, "all methods": {"on_each_member's_sign": {"agree": 2, "disagree": 0}, "on_each_pair's_order": {"agree": 1, "disagree": 0}}, "rev-vdW-DF2 against r²SCAN+rVV10": {"on_each_member's_sign": {"agree": 2, "disagree": 0}, "on_each_pair's_order": {"agree": 1, "disagree": 0}, "mean_difference": 0.075, "mean_absolute_difference_as_percent_of_the_mean_size": 21.2, "mean_absolute_difference_in_changes_between_members_as_percent_of_their_mean_size": 21.2}, "HSE06+D3(BJ) against r²SCAN+rVV10": {"on_each_member's_sign": {"agree": 2, "disagree": 0}, "on_each_pair's_order": {"agree": 1, "disagree": 0}, "mean_difference": -0.165, "mean_absolute_difference_as_percent_of_the_mean_size": 22.6, "mean_absolute_difference_in_changes_between_members_as_percent_of_their_mean_size": 17.1}}}, {"quantity": "binding of the last atom, against a lone adatom, in eV", "methods_and_checks": ["Slab DFT in our DFT code, on the lowest flat and heaped clusters that a search with learned potentials and DFT found. Each semilocal method relaxed those, and any hybrid's or VASP's values are single points. A positive binding is a gain. One that breaks or much stretches a bond of the slab counts as reacted, and is used only where no other was found, or where most clusters react. A cluster is heaped if an atom sits on top of others, or stands over 1.2 Å above one and clearly further from the slab, so an upright one counts. Any other is called flat, and can be tilted, puckered or even three-dimensional. Either may be a saddle. This method missed our own marks against measurements. In r²SCAN+rVV10, dimers' binding on metals had a median error of 47% (0.09 eV; always guessing the measured median gives 34%), too strong in 6 of 14, with the right sign in 10 of 11 changes over 0.1 eV. Lone atoms' binding, nearly all on metals, had a median error of 26% (0.53 eV; always guessing the measured median gives 15%), too strong in 21 of 26, with the right sign in 48 of 62 changes over 0.1 eV. Whether the flat cluster of six is the lower gave the observed wetting in 50 of 59 pairs, and wrongly said 'wets' in 9 and 'does not wet' in 0, while guessing that metals alone are wetted gets 50. No nitride, silica or passivated face was among these. The search can miss a form's lowest cluster, and the slab, its mesh or a sheet's cell can be too small. A search of twice the effort from another seed, on 25 random pairs whose surface mostly stays intact, ended over 0.1 eV lower for 8 of 129 structures and as much higher for 1 (by at most 1.2 eV, or 11% of that one's binding against free atoms). It found 6 forms that the first hadn't, and missed 3. With a denser mesh (and a metal one layer thicker) or a wider sheet, the binding per atom of 12 clusters of four against free atoms moved by at most 0.09 eV (2%). Heaped less flat moved by at most 0.11 eV (10% of its mean size), but for one case whose new search missed the lowest heap, by 2.0 eV."], "members": [{"member": "2 atoms", "note": "Its own record lists doubts.", "r²SCAN+rVV10": -0.22, "PBEsol": -0.16, "rev-vdW-DF2": -0.22, "HSE06+D3(BJ)": -0.31}, {"member": "3 atoms", "note": "Its flat form's atoms differ in height by 1.1 Å, so that form isn't a level layer. A reacted structure lies 0.3 eV lower in r²SCAN+rVV10. Its own record lists doubts.", "r²SCAN+rVV10": 0.07, "PBEsol": -0.05, "rev-vdW-DF2": 0.12}, {"member": "6 atoms", "note": "Its flat form's atoms differ in height by 1.0 Å, so that form isn't a level layer. A reacted structure lies 0.7 eV lower in r²SCAN+rVV10. Its own record lists doubts.", "r²SCAN+rVV10": 0.37, "PBEsol": -0.01, "rev-vdW-DF2": 0.29}], "agreement": {"margin": 0.05, "all methods": {"on_each_member's_sign": {"agree": 1, "disagree": 0, "too_close_to_tell": 2}, "on_each_pair's_order": {"agree": 2, "disagree": 0, "too_close_to_tell": 1}}, "PBEsol against r²SCAN+rVV10": {"on_each_member's_sign": {"agree": 1, "disagree": 0, "too_close_to_tell": 2}, "on_each_pair's_order": {"agree": 2, "disagree": 0, "too_close_to_tell": 1}, "mean_difference": -0.147, "mean_absolute_difference_as_percent_of_the_mean_size": 84.8, "mean_absolute_difference_in_changes_between_members_as_percent_of_their_mean_size": 74.6}, "rev-vdW-DF2 against r²SCAN+rVV10": {"on_each_member's_sign": {"agree": 3, "disagree": 0}, "on_each_pair's_order": {"agree": 3, "disagree": 0}, "mean_difference": -0.01, "mean_absolute_difference_as_percent_of_the_mean_size": 19.7, "mean_absolute_difference_in_changes_between_members_as_percent_of_their_mean_size": 22.0}}}, {"quantity": "energy per atom over the bulk metal, in eV", "methods_and_checks": ["Slab DFT in our DFT code, on the lowest flat and heaped clusters that a search with learned potentials and DFT found. Each semilocal method relaxed those, and any hybrid's or VASP's values are single points. A positive binding is a gain. One that breaks or much stretches a bond of the slab counts as reacted, and is used only where no other was found, or where most clusters react. A cluster is heaped if an atom sits on top of others, or stands over 1.2 Å above one and clearly further from the slab, so an upright one counts. Any other is called flat, and can be tilted, puckered or even three-dimensional. Either may be a saddle. This method missed our own marks against measurements. In r²SCAN+rVV10, dimers' binding on metals had a median error of 47% (0.09 eV; always guessing the measured median gives 34%), too strong in 6 of 14, with the right sign in 10 of 11 changes over 0.1 eV. Lone atoms' binding, nearly all on metals, had a median error of 26% (0.53 eV; always guessing the measured median gives 15%), too strong in 21 of 26, with the right sign in 48 of 62 changes over 0.1 eV. Whether the flat cluster of six is the lower gave the observed wetting in 50 of 59 pairs, and wrongly said 'wets' in 9 and 'does not wet' in 0, while guessing that metals alone are wetted gets 50. No nitride, silica or passivated face was among these. The search can miss a form's lowest cluster, and the slab, its mesh or a sheet's cell can be too small. A search of twice the effort from another seed, on 25 random pairs whose surface mostly stays intact, ended over 0.1 eV lower for 8 of 129 structures and as much higher for 1 (by at most 1.2 eV, or 11% of that one's binding against free atoms). It found 6 forms that the first hadn't, and missed 3. With a denser mesh (and a metal one layer thicker) or a wider sheet, the binding per atom of 12 clusters of four against free atoms moved by at most 0.09 eV (2%). Heaped less flat moved by at most 0.11 eV (10% of its mean size), but for one case whose new search missed the lowest heap, by 2.0 eV."], "members": [{"member": "2 atoms", "note": "Its own record lists doubts.", "r²SCAN+rVV10": 0.62, "PBEsol": 0.36, "rev-vdW-DF2": 0.55}, {"member": "3 atoms", "note": "Its flat form's atoms differ in height by 1.1 Å, so that form isn't a level layer. A reacted structure lies 0.3 eV lower in r²SCAN+rVV10. Its own record lists doubts.", "r²SCAN+rVV10": 0.56, "PBEsol": 0.35, "rev-vdW-DF2": 0.48}, {"member": "5 atoms", "note": "Its flat form's atoms differ in height by 1.9 Å, so that form isn't a level layer. A reacted structure lies 0.7 eV lower in r²SCAN+rVV10. Its own record lists doubts.", "r²SCAN+rVV10": 0.55, "PBEsol": 0.31, "rev-vdW-DF2": 0.46}, {"member": "6 atoms", "note": "Its flat form's atoms differ in height by 1.0 Å, so that form isn't a level layer. A reacted structure lies 0.7 eV lower in r²SCAN+rVV10. Its own record lists doubts.", "r²SCAN+rVV10": 0.48, "PBEsol": 0.3, "rev-vdW-DF2": 0.41}], "agreement": {"margin": 0.04, "all methods": {"on_each_member's_sign": {"agree": 4, "disagree": 0}, "on_each_pair's_order": {"agree": 3, "disagree": 0, "too_close_to_tell": 3}}, "PBEsol against r²SCAN+rVV10": {"on_each_member's_sign": {"agree": 4, "disagree": 0}, "on_each_pair's_order": {"agree": 3, "disagree": 0, "too_close_to_tell": 3}, "mean_difference": -0.223, "mean_absolute_difference_as_percent_of_the_mean_size": 40.3, "mean_absolute_difference_in_changes_between_members_as_percent_of_their_mean_size": 62.8}, "rev-vdW-DF2 against r²SCAN+rVV10": {"on_each_member's_sign": {"agree": 4, "disagree": 0}, "on_each_pair's_order": {"agree": 5, "disagree": 0, "too_close_to_tell": 1}, "mean_difference": -0.0775, "mean_absolute_difference_as_percent_of_the_mean_size": 14.0, "mean_absolute_difference_in_changes_between_members_as_percent_of_their_mean_size": 16.3}}}]}